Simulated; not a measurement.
{"property": "local vibrational modes of a defect", "host": "4H-SiC", "formula": "SiC", "defect": "Be on a site of Si paired with an interstitial F", "symbol": "Be_Si–F_i", "charge": "0", "space_group_of_the_host": "P6_3mc", "series": ["Local modes of Be on a site of Si paired with another defect, in 4H-SiC", "Local modes of Be_Si–F_i in 4H-SiC, by charge", "Local modes of Be_Si–F_i(0) across hosts"], "method": "Every value is calculated by DFT, and not measured, in the plane-wave PAW program VASP 6.6.1, and is in the meta-GGA r²SCAN unless it's under another method's name. The cell has 96 sites, on the lattice of r²SCAN in our DFT code, with one mean-value k-point, a cutoff of 500 eV and the PAW files Be, C_GW_new, F_GW_new and Si. Each run began with a rough one in PBEsol. The form and spin that it starts from were the lowest at this charge in HSE06, in a search of many sites, shapes and spins in our DFT code, on an earlier build, in which this charge is stable for some Fermi levels. That leaves out states whose carrier spreads into the host's bands. Such a search misses a lower form in about 4% of cases. r²SCAN relaxed that start, and moved each light atom (F#2 and Be#1) by ±0.02 Å along three axes. The other force constants began as the perfect supercell's in r²SCAN, with guessed springs for new bonds. Those that a local mode needs were then calculated, by further moves along it, until at least 95% of it lay along calculated moves. That analysis is by our own code. To compare methods, the screened hybrid HSE06 and the GGAs PBEsol and RPBE were each set to relax the defect in that cell, and to move it there along the highest of those modes, up to three (only the highest of a degenerate set), allowing for a small change in their shape. All keep that one lattice. Each method's own would change its values. There is no dispersion term, spin–orbit coupling, temperature or zero-point expansion of the lattice.", "lab_check": "For modes of heavier atoms, r²SCAN passed a check against 45 measured lines in semiconductors, with none in an oxide. It found no mode for one. Its harmonic values of the rest were 2.0% off on average and 9% at worst, and its changes between defects in one host were 8% off, with the right sign in 269 of the 270 that were over 3%. HSE06 was about 2% off, and PBEsol and RPBE 3 to 4% too low. Over both H and heavier atoms, 45 isotope shifts were 4.6% off. Most of the measured lines were read in abstracts, reviews and tables, and no mode in a gap of the host's bands was among them.", "known_error": "In 95 defects in oxides, nitrides and other crystals with wide gaps, a cell of about twice this size changed local modes by 0.5% on average and 2.6% at most, but for one that relaxed otherwise. A 2×2×2 k-mesh changed those of about 120 defects by 0.2% on average and 3% at most. Harder PAW files at 950 eV changed 115 defects' modes by 0.5% on average and 7% at most. Moving every atom changed three defects' by at most 0.2%. A mode near a band's edge can count as local in one cell and not in another, and one can be missed if it's weakly localised, above all in a gap, or if it lies mostly on a displaced neighbour. Under 1,000 cm⁻¹ HSE06's values, which come from its forces, are now and then rough. ", "definitions": "A local mode here lies outside the perfect crystal's phonon bands (over 1% above their top, or in a gap and 2.5% clear of them), and has at least 30% of its kinetic energy on the light atoms and their neighbours. The defect's other atoms may have modes of their own, which are given apart, and only where they were calculated and lie over 2% above the bands. The point group is that of the atoms within about 3 Å of the defect, to 0.05 Å. Modes that it makes degenerate are given as one, at their mean, since the cell's shape and its k-points can split them, and can lower the point group too. Wavenumbers are harmonic unless they're called anharmonic, and are for each element's commonest isotope. Whether a mode shows in infrared absorption or Raman scattering isn't calculated. A light atom's force constants and own wavenumbers are with every other atom held, along its three principal axes, and aren't lines of a spectrum. Its quartiles are those of the wavenumbers among which its kinetic energy along that axis is shared once all atoms move. Inside the host's bands these are rough, since they rest mostly on the perfect crystal's force constants, and are no sharp lines. A small v is a vacancy.", "structure_in_r²SCAN": {"shape": "One Be lies 0.59 Å from a 4-fold site of Si, with 1 F at 1.52 Å and 2 C at 1.70 Å. One F lies 0.94 Å from a 4-fold site of Si, with 1 C at 1.51 Å and 1 Be at 1.52 Å. Those two atoms are 1.52 Å apart.", "point_group": "Cs", "atoms_Å": {"Be#1": "0.000 0.000 0.000", "F#2": "0.001 -0.850 1.258", "C#3": "0.001 -0.422 2.703", "C#4": "-1.593 0.544 -0.265", "C#5": "1.594 0.544 -0.265", "C#6": "0.002 -2.453 -0.347"}, "largest_force_left_eV/Å": 0.007}, "electrons_in_r²SCAN": {"net_spin_μB": 1, "moments_in_the_atoms'_spheres_μB": {"C#6": 0.4}, "least_gap_within_one_spin_at_the_k_point_eV": 1.67, "energies_of_other_net_spins_above_it_unrelaxed_eV": {"3 μB": 3.09}}, "top_of_the_host's_phonon_bands_in_r²SCAN": "956 cm⁻¹, from the force constants of a perfect cell of 160 sites. Those lack the long-range field of the longest longitudinal optical waves, which may lie higher, or in a gap. Without that field a gap among the optical bands can also close, and a mode in it then isn't listed.", "local_modes": [{"r²SCAN_wavenumber_cm⁻¹": 1006, "degeneracy": 1, "lies": "5% above the host's phonon bands, but so near them that the longest longitudinal optical waves, which the cell lacks, may reach it", "shares_of_its_kinetic_energy": {"Be#1": 0.45, "C#4": 0.22, "C#5": 0.2}, "moves_for_a_longest_of_1": {"Be#1": "1.00 -0.01 0.01", "C#3": "-0.06 0.00 0.01", "C#4": "-0.60 0.06 0.03", "C#5": "-0.58 -0.06 -0.05", "C#6": "-0.06 0.00 0.00"}, "changes_of_bonds_with_those_moves": {"Be#1–C#4": 1.51, "Be#1–C#5": -1.48}, "direction_of_Be#1's_move": "90° from the c axis", "by_method_cm⁻¹": {"r²SCAN": 1006, "HSE06": 1014, "PBEsol": 945, "RPBE": 977}, "methods'_range_as_%_of_their_mean": 7.0}], "light_atoms_in_r²SCAN": [{"atom": "F#2", "neighbours_Å": {"C#3": 1.506, "Be#1": 1.518}, "angle_between_them_°": 129, "principal_axes": [{"axis": "0.00 -0.19 0.98", "force_constant_eV/Å²": 29.0, "own_wavenumber_cm⁻¹": 644, "quartiles_cm⁻¹": [400, 550, 840]}, {"axis": "0.00 0.98 0.19", "force_constant_eV/Å²": 10.0, "own_wavenumber_cm⁻¹": 378, "quartiles_cm⁻¹": [230, 300, 370]}, {"axis": "1.00 0.00 0.00", "force_constant_eV/Å²": 2.54, "own_wavenumber_cm⁻¹": 191, "quartiles_cm⁻¹": [130, 130, 130]}]}, {"atom": "Be#1", "neighbours_Å": {"F#2": 1.518, "C#4": 1.704, "C#5": 1.705}, "principal_axes": [{"axis": "-1.00 0.01 -0.02", "force_constant_eV/Å²": 21.6, "own_wavenumber_cm⁻¹": 808, "quartiles_cm⁻¹": [520, 850, 1010]}, {"axis": "-0.02 -0.56 0.83", "force_constant_eV/Å²": 19.6, "own_wavenumber_cm⁻¹": 769, "quartiles_cm⁻¹": [610, 840, 880]}, {"axis": "0.00 0.83 0.56", "force_constant_eV/Å²": 4.57, "own_wavenumber_cm⁻¹": 371, "quartiles_cm⁻¹": [270, 350, 430]}]}], "bonds_by_method_Å": {"F#2–C#3": {"r²SCAN": 1.506, "HSE06": 1.476, "PBEsol": 1.485, "RPBE": 1.508}, "Be#1–F#2": {"r²SCAN": 1.518, "HSE06": 1.52, "PBEsol": 1.535, "RPBE": 1.538}}, "host_crystal": {"primitive_cell_Å": ["3.0779 0.0000 0.0000", "-1.5390 2.6655 0.0000", "0.0000 0.0000 10.0772"], "supercell_matrices": {"96 sites": [[4, 2, 0], [-2, 2, 0], [1, 2, 1]]}}, "run_times": ["r²SCAN relaxation, force constants and local modes, in VASP, in the small cell (97 atoms): 2,265 s on 16 vCPUs (AMD EPYC).", "HSE06 relaxation and displacements, in VASP, in the small cell (97 atoms): 1,687 s on 32 vCPUs (AMD EPYC).", "PBEsol relaxation and displacements, in VASP, in the small cell (97 atoms): 553 s on 16 vCPUs (Intel Xeon).", "RPBE relaxation and displacements, in VASP, in the small cell (97 atoms): 660 s on 16 vCPUs (AMD EPYC).", "r²SCAN single point at another spin, in VASP, in the small cell (97 atoms): 151 s on 16 vCPUs (AMD EPYC)."]}